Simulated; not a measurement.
{"property": "how strain changes a point defect's energies", "host": "bixbyite Y2O3", "formula": "Y2O3", "defect": "N on a site of O", "symbol": "N_O", "method": "Plane-wave PAW DFT, in a supercell of 160 sites with one k-point away from Γ, Gaussian smearing of 0.01 eV and no symmetry, at 0 K and without vibrations, dispersion or spin–orbit coupling. Each charge starts from its own lowest site, structure and spin, which a search of many sites, rebonded shapes and random moves had found in r²SCAN and HSE06, without strain and with an older build. HSE06 relaxed the atoms to 0.005 eV/Å without strain, and to 0.01 at each strain of the series. DD-r²SCAN and r²SCAN each moved the atoms again, without strain. Each method has its own lattice and elastic constants, and its cutoff's middle is 510 eV in HSE06, 570 eV in DD-r²SCAN and 570 eV in r²SCAN. DD-r²SCAN is a dielectric-dependent global hybrid on r²SCAN, whose 26.7% of exact exchange is the inverse of r²SCAN's optical permittivity. Each relaxed cell was searched for lower electronic states, with an open shell's net spin held. A strained one starts from the unstrained structure and magnetic order, so another form may come lower under strain. Dipoles come from the stress less the perfect supercell's, averaged over the defect's own symmetry. Charged formation energies have Kumagai and Oba's correction, with r²SCAN's static permittivity and its slope in the strain. Their dipoles take the band edge's own slope, in place of the program's estimated offset.", "known_error": "Against measurements, and as a share of their mean size, HSE06 missed the volumes of 12 dopants in Si, Ge, GaAs and diamond by 20% on average, the pressure shifts of 16 levels in Si, Ge, GaAs and InP by 19%, and the traceless dipoles of 6 defects in Si and diamond by 26%, with every clear sign right. Most of those levels' shifts are largely the band's own. No other host was checked, and so no oxide or nitride.", "definitions": "Strain and stress are positive in tension. The conventional cell's a lies along x and its b in the plane of x and y, and tensors are listed as xx, yy, zz, yz, xz and xy. The elastic dipole is minus the formation energy's slope in the strain, with the atoms' chemical potentials fixed. The relaxation volume is that energy's slope in the pressure, where 1 Å³ is 6.24 meV/GPa. It's the crystal's change of volume at a fixed number of sites. An atom's listed neighbours are only its nearest, and may leave out bonds that are over about a tenth longer. A charged defect's values depend on where its electrons go, and have the Fermi level tied to the valence band's top unless they name the conduction band. Where a strain splits either edge, dipoles and slopes take its mean, while the series takes the highest valence state and the lowest conduction one. Under biaxial strain the crystal is a film on the named plane with a free face, and under uniaxial stress a bar along the named direction with free sides, both by linear elasticity. Slopes are for the printed orientation under each equivalent plane or direction. The series takes at each sign the one that lowers the energy most, as if the defect could turn. Each charge is oriented and turned by itself, so the difference of two charges' printed slopes needn't be a level's. The values hold only for the printed form and its copies under the host's symmetry. Any form on an unlike site or along an unlike bond wasn't strained, though it can lie close in energy and have slopes of the other sign.", "notes": ["By the search it can also take the charge +4, at which it wasn't strained.", "All the methods share a supercell and k-point that needn't have the host's symmetry. Where an unpaired electron has nearly equal orbitals to choose from, that can pick one or turn the dipole."], "host_crystal": {"space_group": "Ia-3", "a_b_c_Å": {"HSE06": [10.587, 10.587, 10.587], "DD-r²SCAN": [10.566, 10.566, 10.566], "r²SCAN": [10.609, 10.609, 10.609]}, "volume_per_atom_Å3": {"HSE06": 14.83, "DD-r²SCAN": 14.75, "r²SCAN": 14.93}, "bulk_modulus_GPa": {"HSE06": 149, "DD-r²SCAN": 156, "r²SCAN": 149}, "elastic_constants_in_HSE06_GPa": {"C11": 226, "C12": 110, "C44": 76}, "band_gap_eV": {"HSE06": 5.69, "DD-r²SCAN": 6.87, "r²SCAN": 4.67}, "gap_under_pressure_meV_per_GPa": {"HSE06": 28.9, "DD-r²SCAN": 29.2, "r²SCAN": 27.2}, "dipole_to_add_per_unit_charge_for_the_conduction_band_in_HSE06_eV": [4.3, 4.3, 4.3, 0.0, 0.0, 0.0]}, "states": [{"charge": 2, "net_spin_μB": 1, "structure_in_HSE06": {"point_group_within_0.04_Å": "1", "in_words": "One N has 1 O at 1.37 Å and 1 Y at 2.29 Å, and lies 0.94 Å from a site of O, which in the perfect crystal has 4 neighbours at a mean 2.28 Å. The host's other largest moves are O by 0.89 Å. The largest moments, in μB, are 0.60 on N and 0.24 on O.", "nearest_atoms_Å": ["N 0.00 0.00 0.00", "O 0.92 0.04 -1.01", "Y 0.43 2.19 -0.49"]}, "Bader_charges_and_volumes_in_HSE06": "N -0.65 e and 15.1 Å³; the perfect host's O -1.49 e and 16.2 Å³; the perfect host's Y +2.23 e and 12.8 Å³", "elastic_dipole_eV": {"HSE06": [1.8, 10.8, 2.8, -0.8, 2.4, 0.6], "DD-r²SCAN": [1.6, 10.7, 2.6, -0.8, 2.4, 0.7], "r²SCAN": [1.7, 10.4, 2.7, -0.7, 2.4, 0.6]}, "relaxation_volume_Å3": {"HSE06": 5.5, "DD-r²SCAN": 5.1, "r²SCAN": 5.3}, "relaxation_volume_with_the_Fermi_level_at_the_conduction_band_Å3": {"HSE06": 14.8, "DD-r²SCAN": 14.4, "r²SCAN": 14.0}, "slopes_of_the_formation_energy": {"meV_per_%_of_biaxial_strain": {"(0 0 1)": {"HSE06": -98, "DD-r²SCAN": -97, "r²SCAN": -94}, "(0 1 0)": {"HSE06": 59, "DD-r²SCAN": 64, "r²SCAN": 61}, "(1 0 0)": {"HSE06": -118, "DD-r²SCAN": -117, "r²SCAN": -114}}, "meV_per_%_of_strain_under_uniaxial_stress": {"[1 1 0]": {"HSE06": -47, "DD-r²SCAN": -47, "r²SCAN": -45}, "[1 -1 0]": {"HSE06": -32, "DD-r²SCAN": -31, "r²SCAN": -31}, "[1 0 -1]": {"HSE06": 52, "DD-r²SCAN": 55, "r²SCAN": 53}, "[1 0 1]": {"HSE06": -5, "DD-r²SCAN": -3, "r²SCAN": -4}, "[0 1 -1]": {"HSE06": -57, "DD-r²SCAN": -57, "r²SCAN": -54}, "[0 1 1]": {"HSE06": -38, "DD-r²SCAN": -38, "r²SCAN": -37}}}}, {"charge": 0, "net_spin_μB": 1, "structure_in_HSE06": {"point_group_within_0.04_Å": "1", "in_words": "One N has 4 Y at 2.29 to 2.41 Å, and lies on a site of O, which in the perfect crystal has 4 neighbours at a mean 2.28 Å. The largest moments, in μB, are 0.74 on N.", "nearest_atoms_Å": ["N 0.00 0.00 0.00", "Y 1.04 1.71 -1.11", "Y -1.68 -1.40 -0.75", "Y 1.01 -1.39 1.61", "Y -1.29 1.29 1.58"]}, "Bader_charges_and_volumes_in_HSE06": "N -1.43 e and 18.2 Å³", "elastic_dipole_eV": {"HSE06": [2.4, 3.3, 2.5, -1.3, 0.1, 1.4], "DD-r²SCAN": [2.6, 3.5, 2.6, -1.4, 0.1, 1.6], "r²SCAN": [2.4, 3.2, 2.4, -1.3, 0.2, 1.5]}, "relaxation_volume_Å3": {"HSE06": 2.9, "DD-r²SCAN": 3.0, "r²SCAN": 2.8}, "slopes_of_the_formation_energy": {"meV_per_%_of_biaxial_strain": {"(0 0 1)": {"HSE06": -32, "DD-r²SCAN": -35, "r²SCAN": -31}, "(0 1 0)": {"HSE06": -17, "DD-r²SCAN": -16, "r²SCAN": -16}, "(1 0 0)": {"HSE06": -34, "DD-r²SCAN": -36, "r²SCAN": -32}}, "meV_per_%_of_strain_under_uniaxial_stress": {"[1 1 0]": {"HSE06": -30, "DD-r²SCAN": -33, "r²SCAN": -30}, "[1 -1 0]": {"HSE06": 4, "DD-r²SCAN": 4, "r²SCAN": 5}, "[1 0 -1]": {"HSE06": -5, "DD-r²SCAN": -5, "r²SCAN": -4}, "[1 0 1]": {"HSE06": -8, "DD-r²SCAN": -8, "r²SCAN": -9}, "[0 1 -1]": {"HSE06": -29, "DD-r²SCAN": -31, "r²SCAN": -28}, "[0 1 1]": {"HSE06": 2, "DD-r²SCAN": 2, "r²SCAN": 2}}}}, {"charge": -1, "net_spin_μB": 0, "structure_in_HSE06": {"point_group_within_0.1_Å": "1", "in_words": "One N has 4 Y at 2.20 to 2.28 Å, and lies on a site of O, which in the perfect crystal has 4 neighbours at a mean 2.28 Å.", "nearest_atoms_Å": ["N 0.00 0.00 0.00", "Y 1.12 1.02 -1.59", "Y 0.80 -1.57 1.35", "Y -1.46 1.02 1.34", "Y -1.46 -1.23 -1.24"]}, "Bader_charges_and_volumes_in_HSE06": "N -1.92 e and 18.9 Å³", "elastic_dipole_eV": {"HSE06": [3.5, 4.0, 3.8, -0.8, -0.8, 0.6], "DD-r²SCAN": [3.6, 4.1, 4.0, -0.9, -0.9, 0.6], "r²SCAN": [3.4, 3.9, 3.7, -0.8, -0.8, 0.6]}, "relaxation_volume_Å3": {"HSE06": 4.0, "DD-r²SCAN": 4.0, "r²SCAN": 4.0}, "relaxation_volume_with_the_Fermi_level_at_the_conduction_band_Å3": {"HSE06": -0.6, "DD-r²SCAN": -0.6, "r²SCAN": -0.4}, "slopes_of_the_formation_energy": {"meV_per_%_of_biaxial_strain": {"(0 0 1)": {"HSE06": -37, "DD-r²SCAN": -38, "r²SCAN": -36}, "(0 1 0)": {"HSE06": -34, "DD-r²SCAN": -35, "r²SCAN": -32}, "(1 0 0)": {"HSE06": -43, "DD-r²SCAN": -45, "r²SCAN": -42}}, "meV_per_%_of_strain_under_uniaxial_stress": {"[1 1 0]": {"HSE06": -22, "DD-r²SCAN": -22, "r²SCAN": -21}, "[1 -1 0], [0 1 1]": {"HSE06": -8, "DD-r²SCAN": -8, "r²SCAN": -7}, "[1 0 -1]": {"HSE06": -23, "DD-r²SCAN": -25, "r²SCAN": -23}, "[1 0 1]": {"HSE06": -4, "DD-r²SCAN": -3, "r²SCAN": -3}, "[0 1 -1]": {"HSE06": -27, "DD-r²SCAN": -29, "r²SCAN": -27}}}}], "levels": [{"transition": "(+2/0)", "above_the_valence_band_eV": {"HSE06": 1.78, "DD-r²SCAN": 2.34, "r²SCAN": 0.91}, "growth_of_its_distance_from_the_valence_band_meV_per_GPa": {"HSE06": -8, "DD-r²SCAN": -7, "r²SCAN": -8}, "growth_of_its_distance_from_the_conduction_band_meV_per_GPa": {"HSE06": 37, "DD-r²SCAN": 36, "r²SCAN": 35}}, {"transition": "(0/-1)", "above_the_valence_band_eV": {"HSE06": 2.44, "DD-r²SCAN": 3.3, "r²SCAN": 1.71}, "growth_of_its_distance_from_the_valence_band_meV_per_GPa": {"HSE06": 7, "DD-r²SCAN": 7, "r²SCAN": 7}, "growth_of_its_distance_from_the_conduction_band_meV_per_GPa": {"HSE06": 22, "DD-r²SCAN": 23, "r²SCAN": 20}}], "agreement_of_the_methods": "Each of the defect's volumes and slopes has 3 methods. Of the 29 that aren't close to zero, they agree on every sign, and their range is a median 6% of the largest size. They agree on the order of the charges' volumes.", "series_in_HSE06": {"hydrostatic_pressure": {"volume_change_%": [-1.5, 0.0, 1.5], "pressure_GPa": [2.31, 0.0, -2.16], "band_gap_eV": [5.75, 5.685, 5.621], "charge_+2": {"change_in_formation_energy_meV": [76, 0, -80], "the_same_at_the_conduction_band_meV": [205, 0, -208], "mean_distance_from_N_to_its_1_nearest_O_Å": [1.369, 1.37, 1.371]}, "charge_0": {"change_in_formation_energy_meV": [41, 0, -40], "mean_distance_from_N_to_its_4_nearest_Y_Å": [2.33, 2.342, 2.354]}, "charge_-1": {"change_in_formation_energy_meV": [57, 0, -56], "mean_distance_from_N_to_its_4_nearest_Y_Å": [2.222, 2.23, 2.239]}, "(+2/0)_above_the_valence_band_eV": [1.764, 1.781, 1.801], "(0/-1)_above_the_valence_band_eV": [2.456, 2.44, 2.424]}, "biaxial_strain_on_(0 0 1)_unless_another_is_named": {"strain_%": [-2.0, -1.0, 0.0, 1.0, 2.0], "stress_GPa": [-4.82, -2.34, 0.0, 2.22, 4.31], "volume_change_per_unit_strain": 1.02, "band_gap_eV": [5.732, 5.714, 5.685, 5.617, 5.537], "rise_of_the_valence_top_beyond_its_mean_slope_meV": [33, 13, 0, 23, 56], "charge_+2": {"plane": ["(0 1 0)", "(0 1 0)", null, "(1 0 0)", "(1 0 0)"], "change_in_formation_energy_meV": [-86, -40, 0, -80, -148], "the_same_at_the_conduction_band_meV": [7, 17, 0, -216, -445], "mean_distance_from_N_to_its_1_nearest_O_Å": [1.369, 1.369, 1.37, 1.371, 1.371]}, "charge_0": {"plane": ["(0 1 0)", "(0 1 0)", null, "(1 0 0)", "(1 0 0)"], "change_in_formation_energy_meV": [1, 7, 0, -37, -79], "mean_distance_from_N_to_its_4_nearest_Y_Å": [2.334, 2.338, 2.342, 2.352, 2.362]}, "charge_-1": {"plane": ["(0 1 0)", "(0 1 0)", null, "(1 0 0)", "(1 0 0)"], "change_in_formation_energy_meV": [33, 20, 0, -67, -145], "mean_distance_from_N_to_its_4_nearest_Y_Å": [2.217, 2.224, 2.23, 2.238, 2.246]}, "(+2/0)_above_the_valence_band_eV": [1.824, 1.805, 1.781, 1.802, 1.816], "(0/-1)_above_the_valence_band_eV": [2.472, 2.453, 2.44, 2.41, 2.373]}, "uniaxial_stress_along_[1 1 0]_unless_another_is_named": {"strain_%": [-1.0, 0.0, 1.0], "stress_GPa": [-1.86, 0.0, 1.8], "volume_change_per_unit_strain": 0.41, "band_gap_eV": [5.696, 5.685, 5.658], "rise_of_the_valence_top_beyond_its_mean_slope_meV": [5, 0, 8], "charge_+2": {"direction": ["[1 0 -1]", null, "[0 1 -1]"], "change_in_formation_energy_meV": [-45, 0, -45], "the_same_at_the_conduction_band_meV": [-23, 0, -99], "mean_distance_from_N_to_its_1_nearest_O_Å": [1.37, 1.37, 1.37]}, "charge_0": {"direction": ["[1 -1 0]", null, "[1 1 0]"], "change_in_formation_energy_meV": [-6, 0, -31], "mean_distance_from_N_to_its_4_nearest_Y_Å": [2.34, 2.342, 2.349]}, "charge_-1": {"direction": ["[1 0 1]", null, "[0 1 -1]"], "change_in_formation_energy_meV": [-2, 0, -35], "mean_distance_from_N_to_its_4_nearest_Y_Å": [2.23, 2.23, 2.236]}, "(+2/0)_above_the_valence_band_eV": [1.801, 1.781, 1.788], "(0/-1)_above_the_valence_band_eV": [2.444, 2.44, 2.436]}}, "run_times": ["HSE06 relaxation and search for lower states of the perfect supercell, in the DFT code (160 atoms): 39 s on one H200.", "HSE06 relaxation and search for lower states, in the DFT code, 3 runs (160 atoms): 35 to 51 s each on one H200.", "HSE06 relaxations and searches for lower states under strain of the perfect supercell, in the DFT code, 5 runs (160 atoms): 63 to 134 s each on one H200.", "HSE06 relaxations and searches for lower states under strain of the perfect supercell, in the DFT code, 3 runs (160 atoms): 72 to 123 s each on one H100.", "HSE06 relaxations and searches for lower states under strain, in the DFT code, 3 runs (160 atoms): 286 to 319 s each on one H200.", "DD-r²SCAN relaxation and search for lower states of the perfect supercell, in the DFT code (160 atoms): 51 s on one H200.", "DD-r²SCAN relaxation and search for lower states, in the DFT code, 3 runs (160 atoms): 66 to 72 s each on one H200.", "r²SCAN relaxation and search for lower states of the perfect supercell, in the DFT code (160 atoms): 117 s on 16 vCPUs (AMD EPYC).", "r²SCAN relaxation and search for lower states, in the DFT code, 3 runs (160 atoms): 274 to 351 s each on 16 vCPUs (Intel Xeon)."]}